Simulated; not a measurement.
{"material": "P6₃/mmc InGaO₃(11-20) on F-43m CdS(110)", "family": "junctions of semiconductors and insulators", "design": {"substrate": "CdS F-43m", "film": "InGaO3", "fit": 1}, "method": "One abrupt interface between two stoichiometric slabs in vacuum, at 0 K, with the film strained to the substrate. Indices are on the axes of each space group's standard setting. Each crystal was relaxed beforehand in r²SCAN+rVV10 in VASP. The learned potential PET-MAD ranked its faces and endings, and with D3 chose the arrangement, and but for magnetic metals and some other magnets set the film's thinning and inner displacements and each slab's far face, which DFT holds as they are. r²SCAN+rVV10 in our DFT code (PAW, 480 eV, dipole correction) relaxed up to 6 Å on each side of the interface, and the same atoms of each slab alone, for up to three pairs of endings. The values are those of the pair with the highest work of separation less the cost of its two cuts, which is the potential's less what the bare slabs gain in DFT. Band edges are those of the unstrained bulk crystals in HSE06, plus any spin–orbit shift from r²SCAN in VASP, lined up by the atoms' potentials in each slab's middle, and followed to the interface along any field there.", "check_against_measurements": {"summary": "The valence offsets were compared with published measurements on 103 pairs, whatever face was measured, and the conduction offsets on 40, many of them derived from measured gaps. They were 0.91 and 0.93 eV off (root mean square). Half of the valence offsets were within 0.38 eV, but 19 missed by over 1 eV, and the worst by 3.9 eV. Sorted afterwards, those with a face that is said to be made neutral by a partly filled plane, or with a warning of a field, did no better than predicting no change, and those with a gap of over 6 eV were about 1.2 eV off. The work and the dipole are unchecked. About a fifth of the library was added after this comparison: most of its magnets, ordered alloys and semimetals, every crystal of over 24 atoms, and those with Pr, Nd or a noble gas.", "properties": {"valence offset": {"bar": "missed, with a mean error in a change of 0.92 eV, against a bar of 0.35 and 1.76 for predicting no change", "least_change_taken_as_resolved": "0.95 eV"}, "conduction offset": {"bar": "missed, with a mean error in a change of 0.70 eV, against a bar of 0.35 and 1.42 for predicting no change", "least_change_taken_as_resolved": "0.95 eV"}}}, "known_limit": "Our DFT code often warns that a k-mesh, which is shifted off Γ, lacks the crystal's symmetry. For 107 bulk crystals with that warning, the HSE06 gaps were within 0.1 eV of VASP's. Its effect on the slabs is untested.", "warnings": ["Nothing tests how far the two crystals would react in time, or whether this interface could be grown. Other faces, endings or oxygen contents can give very different values."], "substrate": {"formula": "CdS", "space_group": "F-43m", "lattice_lengths_A": [5.862, 5.862, 5.862], "face": "(110)", "cells_in_the_ending": 1, "outer_planes_before_relaxing": "CdS, CdS at 2.1 Å", "on_the_relaxed_bare_face": "each element's outermost atom lies at a depth of 0.0 Å for S and 0.7 Å for Cd", "hse06_gap_eV": 2.11, "r2scan_rvv10_gap_without_spin_orbit_coupling_eV": 1.5, "spin_orbit_coupling_included": true, "bare_ionisation_energy_eV": 6.7, "bare_electron_affinity_eV": 4.59}, "film": {"formula": "InGaO3", "space_group": "P6_3/mmc", "lattice_lengths_A": [3.322, 3.322, 12.027], "face": "(11-20)", "cells_in_the_ending": 1, "outer_planes_before_relaxing": "In₂Ga₂O₆, In₂Ga₂O₆ at 1.7 Å", "on_the_relaxed_bare_face": "each element's outermost atom lies at a depth of 0.0 Å for O, 0.2 Å for In and 0.2 Å for Ga", "note": "The lattice lengths are the unstrained crystal's, and the bare levels the strained film's.", "hse06_gap_eV": 3.3, "r2scan_rvv10_gap_without_spin_orbit_coupling_eV": 2.19, "spin_orbit_coupling_included": true, "bare_ionisation_energy_eV": 7.24, "bare_electron_affinity_eV": 3.94}, "fit": "1 cell of InGaO₃(11-20) on 3 of CdS(110), with [1-100] along [001], in 72.9 Å² and 176 atoms; the film is strained by +3.4% and +1.9% in the plane and −2.1% along its normal", "values": {"valence_offset_eV": -1.31, "conduction_offset_eV": -0.12, "work_of_separation_J_per_m2": 1.03, "shortest_distance_across_A": 2.23, "interface_dipole_eV": -0.77, "alignment": "between types I and II, as the two conduction edges are nearly level"}, "standard_errors": {}, "definitions": {"valence_offset_eV": "The film's valence edge less the substrate's.", "conduction_offset_eV": "The film's conduction edge less the substrate's.", "work_of_separation_J_per_m2": "The energy to part the interface into two relaxed slabs, with the film still strained.", "shortest_distance_across_A": "The shortest distance between an atom of the substrate and one of the film.", "interface_dipole_eV": "How far joining raises the film's levels against the substrate's, from where a common vacuum level puts them."}, "search": ["the learned potential PET-MAD, with D3's dispersion, relaxed 32 placings, and has a work of separation of 1.03 J/m² for this one", "CdS ends, before relaxing and in one cell of its face, in CdS, CdS at 2.1 Å", "InGaO₃ ends, before relaxing and in one cell of its face, in In₂Ga₂O₆, In₂Ga₂O₆ at 1.7 Å"], "other_endings": [], "bonding": "shortest distance across 2.23 Å (O–Cd, the film's atom first); contacts within 1.17 times their covalent radii and 0.7 Å of both atoms' shortest: O–Cd 5.5 per nm² at 2.23–2.37 Å, Ga–S 1.4 per nm² at 2.33 Å, In–S 2.7 per nm² at 2.45–2.53 Å", "structure": {"cell_A": [[0.0, 5.862, 0.0], [-12.435, 0.0, 0.0], [0.0, 0.0, 53.76]], "symbols": "Cd S Cd S Cd S Cd S Cd S Cd S Cd S Cd S Cd S Cd S Cd S Cd S Cd S Cd S Cd S Cd S Cd S Cd S Cd S Cd S Cd S Cd S Cd S Cd S Cd S Cd S Cd S Cd S Cd S Cd S Cd S Cd S Cd S In In Ga Ga O O O O O O In In Ga Ga O O O O O O In In Ga Ga O O O O O O In In Ga Ga O O O O O O In In Ga Ga O O O O O O In In Ga Ga O O O O O O In In Ga Ga O O O O O O In In Ga Ga O O O O O O In In Ga Ga O O O O O O In In Ga Ga O O O O O O In In Ga Ga O O O O O O", "substrate_atoms": 66, "positions_from_the_learned_potential_A": [[-8.28, 0.44, 8.02], [-6.21, 1.59, 7.37], [-6.21, 2.96, 9.47], [-8.28, 4.42, 9.64], [-8.29, 0.05, 11.7], [-6.21, 1.51, 11.61], [-6.22, 2.93, 13.71], [-8.29, 4.4, 13.71], [-8.29, 0.0, 15.78], [-6.22, 1.47, 15.78], [-6.22, 2.93, 17.86], [-8.29, 4.4, 17.86], [-8.29, 0.0, 19.93], [-6.22, 1.47, 19.93], [-6.22, 2.93, 22.0], [-8.29, 4.4, 22.0], [-8.34, 5.85, 24.09], [-6.23, 1.41, 24.01], [-6.4, 3.22, 25.74], [-8.32, 4.65, 26.29], [-7.96, 1.04, 28.67], [-5.81, 2.04, 27.98], [-4.14, 0.44, 8.02], [-2.06, 1.59, 7.37], [-2.07, 2.96, 9.47], [-4.14, 4.42, 9.64], [-4.14, 0.05, 11.7], [-2.07, 1.51, 11.61], [-2.07, 2.93, 13.71], [-4.15, 4.4, 13.71], [-4.15, 0.0, 15.78], [-2.07, 1.47, 15.78], [-2.07, 2.93, 17.86], [-4.15, 4.4, 17.86], [-4.15, 0.0, 19.93], [-2.07, 1.47, 19.93], [-2.07, 2.93, 22.0], [-4.15, 4.4, 22.0], [-4.05, 0.06, 24.04], [-2.02, 1.5, 24.09], [-2.1, 2.72, 26.4], [-4.12, 4.27, 25.96], [-4.57, 5.67, 27.94], [-2.05, 0.62, 27.79], [-12.43, 0.44, 8.02], [-10.36, 1.59, 7.37], [-10.36, 2.96, 9.47], [-12.43, 4.42, 9.64], [-12.43, 0.05, 11.7], [-10.36, 1.51, 11.61], [-10.36, 2.93, 13.71], [0.0, 4.4, 13.71], [0.0, 0.0, 15.78], [-10.36, 1.47, 15.78], [-10.36, 2.93, 17.86], [0.0, 4.4, 17.86], [0.0, 0.0, 19.93], [-10.36, 1.47, 19.93], [-10.36, 2.93, 22.0], [0.0, 4.4, 22.0], [-0.06, 5.77, 24.18], [-10.41, 1.41, 24.01], [-10.19, 3.04, 25.92], [-12.43, 4.17, 26.16], [-11.98, 5.52, 28.23], [-10.33, 1.53, 27.98], [-11.32, 2.51, 46.19], [-5.09, 2.53, 46.2], [-8.5, 4.1, 46.14], [-2.28, 0.94, 46.13], [-8.87, 2.3, 46.33], [-2.64, 2.74, 46.32], [-10.43, 4.41, 46.39], [-0.35, 0.91, 46.32], [-4.21, 0.63, 46.39], [-6.57, 4.13, 46.33], [-11.7, 5.46, 44.83], [-5.49, 5.45, 44.84], [-8.51, 1.42, 44.75], [-2.29, 3.62, 44.74], [-8.47, 5.38, 44.73], [-2.24, 5.53, 44.72], [-10.56, 1.38, 44.56], [-0.27, 3.55, 44.79], [-4.34, 3.66, 44.57], [-6.49, 1.49, 44.81], [-11.71, 2.51, 43.06], [-5.49, 2.53, 43.08], [-8.56, 4.44, 43.08], [-2.35, 0.61, 43.07], [-8.49, 2.51, 43.15], [-2.28, 2.54, 43.13], [-10.57, 4.42, 43.11], [-0.33, 0.58, 43.07], [-4.35, 0.62, 43.13], [-6.54, 4.46, 43.09], [-11.66, 5.46, 41.47], [-5.44, 5.44, 41.48], [-8.55, 1.56, 41.5], [-2.34, 3.49, 41.49], [-8.54, 5.5, 41.51], [-2.34, 5.42, 41.49], [-10.56, 1.53, 41.47], [-0.33, 3.53, 41.47], [-4.36, 3.49, 41.48], [-6.53, 1.54, 41.48], [-11.66, 2.53, 39.84], [-5.44, 2.51, 39.85], [-8.55, 4.49, 39.88], [-2.34, 0.56, 39.86], [-8.54, 2.57, 39.88], [-2.34, 2.49, 39.86], [-10.56, 4.46, 39.84], [-0.33, 0.6, 39.84], [-4.36, 0.55, 39.86], [-6.53, 4.47, 39.85], [-11.66, 5.46, 38.22], [-5.44, 5.44, 38.23], [-8.55, 1.56, 38.25], [-2.34, 3.49, 38.24], [-8.54, 5.5, 38.25], [-2.34, 5.42, 38.24], [-10.56, 1.53, 38.22], [-0.33, 3.53, 38.22], [-4.36, 3.49, 38.23], [-6.53, 1.54, 38.23], [-11.66, 2.53, 36.59], [-5.44, 2.51, 36.6], [-8.55, 4.49, 36.63], [-2.34, 0.56, 36.61], [-8.54, 2.57, 36.63], [-2.34, 2.49, 36.61], [-10.56, 4.46, 36.59], [-0.33, 0.6, 36.59], [-4.36, 0.55, 36.6], [-6.53, 4.47, 36.6], [-11.66, 5.46, 34.96], [-5.44, 5.44, 34.98], [-8.55, 1.56, 35.0], [-2.34, 3.49, 34.98], [-8.54, 5.5, 35.0], [-2.34, 5.42, 34.98], [-10.56, 1.53, 34.97], [-0.33, 3.53, 34.96], [-4.36, 3.49, 34.98], [-6.53, 1.54, 34.97], [-11.69, 2.5, 33.37], [-5.46, 2.52, 33.37], [-8.56, 4.47, 33.43], [-2.37, 0.56, 33.35], [-8.5, 2.56, 33.41], [-2.31, 2.53, 33.33], [-10.59, 4.42, 33.34], [-0.33, 0.58, 33.37], [-4.35, 0.58, 33.3], [-6.56, 4.47, 33.36], [-11.66, 5.45, 31.72], [-5.63, 5.42, 31.61], [-8.48, 1.53, 31.84], [-2.18, 3.54, 31.73], [-8.57, 5.49, 31.87], [-2.18, 5.42, 31.72], [-10.51, 1.46, 31.85], [-0.2, 3.47, 31.58], [-4.5, 3.62, 31.74], [-6.45, 1.53, 31.67], [-11.23, 2.47, 30.15], [-4.84, 2.28, 30.22], [-8.65, 4.42, 30.28], [-2.16, 0.68, 30.12], [-8.61, 2.58, 30.33], [-2.64, 2.47, 30.31], [-10.53, 4.52, 29.95], [-0.2, 0.7, 30.17], [-4.21, 0.25, 30.08], [-7.07, 5.13, 29.69]], "relaxed_positions_A": [[-8.28, 0.44, 8.02], [-6.21, 1.59, 7.37], [-6.21, 2.96, 9.47], [-8.28, 4.42, 9.64], [-8.29, 0.05, 11.7], [-6.21, 1.51, 11.61], [-6.22, 2.93, 13.71], [-8.29, 4.4, 13.71], [-8.29, 0.0, 15.78], [-6.22, 1.47, 15.78], [-6.22, 2.93, 17.86], [-8.29, 4.4, 17.86], [-8.29, 0.0, 19.93], [-6.22, 1.47, 19.93], [-6.22, 2.93, 22.0], [-8.29, 4.4, 22.0], [-8.33, 5.84, 24.08], [-6.23, 1.41, 24.03], [-6.39, 3.23, 25.72], [-8.31, 4.66, 26.31], [-7.96, 1.03, 28.66], [-5.82, 2.06, 27.98], [-4.14, 0.44, 8.02], [-2.06, 1.59, 7.37], [-2.07, 2.96, 9.47], [-4.14, 4.42, 9.64], [-4.14, 0.05, 11.7], [-2.07, 1.51, 11.61], [-2.07, 2.93, 13.71], [-4.15, 4.4, 13.71], [-4.15, 0.0, 15.78], [-2.07, 1.47, 15.78], [-2.07, 2.93, 17.86], [-4.15, 4.4, 17.86], [-4.15, 0.0, 19.93], [-2.07, 1.47, 19.93], [-2.07, 2.93, 22.0], [-4.15, 4.4, 22.0], [-4.05, 0.06, 24.03], [-2.02, 1.5, 24.09], [-2.09, 2.73, 26.37], [-4.12, 4.27, 25.96], [-4.57, 5.68, 27.93], [-2.06, 0.63, 27.79], [-12.43, 0.44, 8.02], [-10.36, 1.59, 7.37], [-10.36, 2.96, 9.47], [-12.43, 4.42, 9.64], [-12.43, 0.05, 11.7], [-10.36, 1.51, 11.61], [-10.36, 2.93, 13.71], [0.0, 4.4, 13.71], [0.0, 0.0, 15.78], [-10.36, 1.47, 15.78], [-10.36, 2.93, 17.86], [0.0, 4.4, 17.86], [0.0, 0.0, 19.93], [-10.36, 1.47, 19.93], [-10.36, 2.93, 22.0], [0.0, 4.4, 22.0], [-0.05, 5.78, 24.16], [-10.4, 1.41, 24.02], [-10.18, 3.04, 25.91], [-12.42, 4.17, 26.17], [-12.0, 5.54, 28.23], [-10.32, 1.53, 27.98], [-11.32, 2.51, 46.19], [-5.09, 2.53, 46.2], [-8.5, 4.1, 46.14], [-2.28, 0.94, 46.13], [-8.87, 2.3, 46.33], [-2.64, 2.74, 46.32], [-10.43, 4.41, 46.39], [-0.35, 0.91, 46.32], [-4.21, 0.63, 46.39], [-6.57, 4.12, 46.33], [-11.7, 5.45, 44.83], [-5.49, 5.45, 44.84], [-8.51, 1.42, 44.75], [-2.29, 3.62, 44.74], [-8.47, 5.38, 44.73], [-2.24, 5.52, 44.72], [-10.56, 1.38, 44.56], [-0.27, 3.54, 44.79], [-4.34, 3.66, 44.57], [-6.49, 1.49, 44.81], [-11.71, 2.51, 43.06], [-5.49, 2.53, 43.08], [-8.56, 4.44, 43.08], [-2.35, 0.6, 43.07], [-8.49, 2.5, 43.15], [-2.28, 2.54, 43.14], [-10.57, 4.42, 43.12], [-0.33, 0.58, 43.08], [-4.35, 0.61, 43.13], [-6.54, 4.46, 43.09], [-11.66, 5.46, 41.47], [-5.44, 5.44, 41.48], [-8.55, 1.56, 41.51], [-2.34, 3.48, 41.49], [-8.54, 5.5, 41.51], [-2.34, 5.41, 41.49], [-10.56, 1.52, 41.47], [-0.33, 3.53, 41.47], [-4.36, 3.48, 41.48], [-6.53, 1.54, 41.48], [-11.66, 2.52, 39.85], [-5.44, 2.51, 39.86], [-8.55, 4.49, 39.88], [-2.34, 0.55, 39.86], [-8.54, 2.56, 39.88], [-2.34, 2.48, 39.86], [-10.56, 4.45, 39.85], [-0.33, 0.6, 39.84], [-4.36, 0.55, 39.86], [-6.53, 4.47, 39.86], [-11.66, 5.46, 38.22], [-5.44, 5.44, 38.23], [-8.55, 1.56, 38.25], [-2.34, 3.48, 38.24], [-8.54, 5.5, 38.26], [-2.34, 5.41, 38.24], [-10.56, 1.52, 38.22], [-0.33, 3.53, 38.22], [-4.36, 3.48, 38.23], [-6.53, 1.54, 38.23], [-11.66, 2.52, 36.59], [-5.44, 2.51, 36.6], [-8.55, 4.49, 36.63], [-2.34, 0.55, 36.61], [-8.54, 2.56, 36.63], [-2.34, 2.48, 36.61], [-10.56, 4.45, 36.59], [-0.33, 0.6, 36.59], [-4.36, 0.55, 36.61], [-6.53, 4.47, 36.6], [-11.66, 5.46, 34.97], [-5.44, 5.44, 34.98], [-8.55, 1.56, 35.0], [-2.34, 3.48, 34.99], [-8.54, 5.5, 35.0], [-2.34, 5.41, 34.99], [-10.56, 1.52, 34.97], [-0.33, 3.53, 34.97], [-4.36, 3.48, 34.98], [-6.53, 1.54, 34.98], [-11.69, 2.5, 33.36], [-5.46, 2.52, 33.36], [-8.56, 4.47, 33.43], [-2.37, 0.56, 33.34], [-8.5, 2.56, 33.42], [-2.31, 2.53, 33.34], [-10.58, 4.42, 33.36], [-0.33, 0.59, 33.37], [-4.34, 0.58, 33.31], [-6.56, 4.47, 33.36], [-11.65, 5.45, 31.71], [-5.63, 5.41, 31.59], [-8.47, 1.53, 31.84], [-2.18, 3.54, 31.73], [-8.57, 5.49, 31.87], [-2.18, 5.41, 31.73], [-10.51, 1.46, 31.85], [-0.2, 3.47, 31.58], [-4.5, 3.62, 31.75], [-6.45, 1.53, 31.68], [-11.24, 2.46, 30.15], [-4.84, 2.29, 30.21], [-8.64, 4.41, 30.28], [-2.17, 0.68, 30.12], [-8.61, 2.58, 30.34], [-2.64, 2.47, 30.32], [-10.53, 4.52, 29.97], [-0.21, 0.71, 30.18], [-4.21, 0.25, 30.09], [-7.06, 5.13, 29.71]], "largest_force_eV_per_A": 0.069}, "run_times": ["structure search with the learned potential PET-MAD and D3 (176 atoms): 608 s on 16 vCPUs (AMD EPYC).", "r²SCAN+rVV10 potentials and edges of a bulk crystal in our DFT code, 2 runs (2 to 10 atoms): 6 to 13 s each on 16 vCPUs (AMD EPYC, Intel Xeon).", "HSE06 band edges of a bulk crystal in our DFT code, 2 runs (2 to 10 atoms): 7 to 8 s each on 16 vCPUs (AMD EPYC, Intel Xeon).", "r²SCAN+rVV10 relaxation of a slab in our DFT code, 3 runs (66 to 176 atoms): 42 to 510 s each on 16 vCPUs (AMD EPYC).", "r²SCAN+rVV10 single point of a slab in our DFT code, 3 runs (66 to 176 atoms): 44 to 221 s each on 16 vCPUs (AMD EPYC)."]}